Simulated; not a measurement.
{"formula": "CsAtF", "space_group": "I4/mmm", "property": "Bader charges", "method": {"name": "r²SCAN+rVV10, with Bader's analysis of the density", "program": "our DFT code", "known_error": "In our tests on over 100 crystals, our DFT code's and VASP's mean charges of an element differed by 0.01 e in the median, and by about 0.3 e at most, in perchlorates, where our DFT code's match a calculation with all the electrons."}, "notes": ["A Bader charge is not an oxidation state: in a salt it's usually smaller, and in an alloy it also counts how the atoms share the space.", "Our own script averages the atoms' charges, and gives any maximum of the density on a bond between two like atoms of a non-metal or metalloid to those atoms.", "The values leave out spin–orbit coupling.", "The remaining notes are on the crystal's structure and ground state.", "Nearly all the compounds of At from which the hull is built are copies of like elements' compounds, so a missing competing phase is likelier than usual.", "Spin–orbit coupling, left out unless a result names it, is strong in At. In our r²SCAN tests it raised four astatides' formation energies by 0.2 eV per At atom, lowered KAtF₄'s by as much, and narrowed the astatides' gaps by up to 0.9 eV.", "The gap in r²SCAN+rVV10 is typically 20 to 30% too narrow, by our tests.", "With spin–orbit coupling a gap in r²SCAN+rVV10 is usually too narrow, so it needn't be nearer the real one than the gap without."], "values": {"mean_charges_e": {"Cs": 0.87, "At": -0.02, "F": -0.85}, "mean_basin_volumes_Å3": {"Cs": 36.2, "At": 48.4, "F": 17.2}}, "structure": {"cell": {"a": 4.357, "c": 21.853}, "sites": [["Cs", "4e", 0, 0, 0.1795], ["At", "4e", 0, 0, 0.4332], ["F", "4e", 0, 0, 0.3116]], "relaxed_in": "r²SCAN+rVV10", "starting_structure": "a guess, made by putting other elements into another crystal's structure, with its cell estimated from like compounds, by learned potentials and a fit to DFT's volumes"}, "ground_state": {"method": "r²SCAN+rVV10", "program": "our DFT code", "energy_above_hull_meV_per_atom": 12, "magnetic_order": "none"}, "run_times": {"this_property": ["Our DFT code, r²SCAN+rVV10 single point with Bader charges (6 atoms, 243 k-points): 12 s on 4 vCPUs (Intel Xeon)."]}}